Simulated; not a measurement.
{"material": "P6₃/mmc Zr(10-10) on Pm-3m CsPbF₃(100)", "family": "metals on semiconductors and insulators", "design": {"substrate": "CsPbF3", "film": "Zr", "fit": 1}, "method": "One abrupt interface between two stoichiometric slabs in vacuum, at 0 K, with the film strained to the substrate. Indices are on the axes of each space group's standard setting. Each crystal was relaxed beforehand in r²SCAN+rVV10 in VASP. The learned potential PET-MAD ranked its faces and endings, and with D3 chose the arrangement, and but for magnetic metals and some other magnets set the film's thinning and inner displacements and each slab's far face, which DFT holds as they are. r²SCAN+rVV10 in our DFT code (PAW, 480 eV, dipole correction) relaxed up to 6 Å on each side of the interface, and the same atoms of each slab alone, for up to three pairs of endings. The values are those of the pair with the highest work of separation less the cost of its two cuts, which is the potential's less what the bare slabs gain in DFT. Band edges are those of the unstrained bulk crystals in HSE06, plus any spin–orbit shift, lined up by the atoms' potentials in each slab's middle, and followed to the interface along any field there. The spin–orbit shifts of CsPbF₃ are HSE06's own, on that build. They're how far the whole zone's edges move, against the mean potential, when the coupling is turned on.", "check_against_measurements": {"summary": "The barriers were compared with published measurements on 249 pairs, whatever face was measured and with a pair's two barriers related by its measured gap, and were 0.45 eV off for electrons and 0.53 for holes (root mean square), with the largest misses on wide gaps. Their differences between two substrates under one metal beat predicting none, though for electrons only narrowly without the gaps of over 5 eV, but those between two metals on one substrate didn't: they were 0.44 eV off against 0.38, though 70% of those measured at 0.2 eV or more had the right sign. The works were compared with those of 62 pairs, mostly from liquid drops on ceramics or glass and then raised by 28% (the median by which the solid metals' calculated surface energies exceed their liquids' measured surface tensions), and were 0.76 J/m² too high on average, most of all on nitrides, SiC and diamond, and their differences were worse than predicting none (1.04 against 0.54 J/m²). The dipole is unchecked. Where two metals' barriers were calculated to differ by 0.65 eV or more, the measured difference was typically a third of that, so a ranking of metals is the calculation's, and may not hold in real contacts. The 25 electron barriers that were calculated at 0.6 eV or less, with 1.5 eV or more for holes, were 0.5 eV too low on average. About a fifth of the library was added after this comparison: most of its magnets, ordered alloys and semimetals, every crystal of over 24 atoms, and those with Pr, Nd or a noble gas. Eleven electron barriers with those metals, seven of them Cr's, were then 0.77 eV off, or 0.43 without Cr on BN, which was 2.2 eV too low. Three more were stopped unfinished.", "properties": {"electron barrier": {"bar": "missed, with an error in a change of substrate of 0.63 eV, against a bar of 0.40 and 1.31 for predicting no change", "least_change_taken_as_resolved": "0.65 eV"}, "hole barrier": {"bar": "missed, with an error in a change of substrate of 0.80 eV, against a bar of 0.40 and 1.71 for predicting no change", "least_change_taken_as_resolved": "0.8 eV"}}, "failed": {"a barrier's change between two metals on one substrate": "an error of 0.44 eV, against a bar of 0.40 and 0.38 for predicting no change", "work of separation": "an error in a change of 1.04 J/m², against a bar of 0.45 and 0.54 for predicting no change"}}, "known_limit": "Against measurements of liquid metals on crystals with a gap, this method's works of separation did worse than predicting no change. They are those of ideal, clean faces, and can be many times the measured ones, above all on diamond, SiC and nitrides.", "warnings": ["Nothing tests how far the two crystals would react in time, or whether this interface could be grown. Other faces, endings or oxygen contents can give very different values."], "caution": "Some of these results are doubtful; see the notes after them.", "substrate": {"formula": "CsPbF3", "space_group": "Pm-3m", "lattice_lengths_A": [4.801, 4.801, 4.801], "face": "(100)", "cells_in_the_ending": 1, "outer_planes_before_relaxing": "PbF₂, CsF at 2.4 Å", "on_the_relaxed_bare_face": "each element's outermost atom lies at a depth of 0.0 Å for Pb, 0.4 Å for F and 2.3 Å for Cs", "hse06_gap_eV": 2.59, "r2scan_rvv10_gap_without_spin_orbit_coupling_eV": 3.04, "spin_orbit_coupling_included": true, "bare_ionisation_energy_eV": 4.65, "bare_electron_affinity_eV": 2.06}, "film": {"formula": "Zr", "space_group": "P6_3/mmc", "lattice_lengths_A": [3.236, 3.236, 5.14], "face": "(10-10)", "cells_in_the_ending": 1, "outer_planes_before_relaxing": "Zr, Zr at 0.9 Å, Zr at 2.8 Å", "note": "The lattice lengths are the unstrained crystal's, and the bare levels the strained film's.", "bare_work_function_eV": 3.79}, "fit": "4 cells of Zr(10-10) on 3 of CsPbF₃(100), with [1-210] along [011], in 69.2 Å² and 100 atoms; the film is strained by +4.9% and −0.9% in the plane and −1.9% along its normal", "values": {"electron_barrier_eV": 1.61, "hole_barrier_eV": 0.98, "work_of_separation_J_per_m2": 2.03, "shortest_distance_across_A": 1.99, "interface_dipole_eV": 0.11}, "standard_errors": {}, "definitions": {"electron_barrier_eV": "The substrate's conduction edge less the Fermi level.", "hole_barrier_eV": "The Fermi level less the substrate's valence edge.", "work_of_separation_J_per_m2": "The energy to part the interface into two relaxed slabs, with the film still strained.", "shortest_distance_across_A": "The shortest distance between an atom of the substrate and one of the film.", "interface_dipole_eV": "How far joining raises the film's levels against the substrate's, from where a common vacuum level puts them."}, "search": ["the learned potential PET-MAD, with D3's dispersion, relaxed 32 placings of 2 pairs of endings, and has a work of separation of 1.99 J/m² for this one", "CsPbF₃ ends, before relaxing and in one cell of its face, in PbF₂, CsF at 2.4 Å", "Zr ends, before relaxing and in one cell of its face, in Zr, Zr at 0.9 Å, Zr at 2.8 Å"], "other_endings": null, "bonding": "shortest distance across 1.99 Å (Zr–F, the film's atom first); contacts within 1.17 times their covalent radii and 0.7 Å of both atoms' shortest: Zr–F 10.1 per nm² at 1.99–2.31 Å, Zr–Pb 4.3 per nm² at 2.90–3.23 Å", "structure": {"cell_A": [[4.801, 4.801, 0.0], [-9.603, 4.801, 0.0], [0.0, 0.0, 44.8]], "symbols": "Cs F Pb F F Cs F Pb F F Cs F Pb F F Cs F Pb F F Cs F Pb F F Cs F Pb F F Cs F Pb F F Cs F Pb F F Cs F Pb F F Cs F Pb F F Cs F Pb F F Cs F Pb F F Zr Zr Zr Zr Zr Zr Zr Zr Zr Zr Zr Zr Zr Zr Zr Zr Zr Zr Zr Zr Zr Zr Zr Zr Zr Zr Zr Zr Zr Zr Zr Zr Zr Zr Zr Zr Zr Zr Zr Zr", "substrate_atoms": 60, "positions_from_the_learned_potential_A": [[-4.78, 4.8, 7.31], [-2.43, 7.2, 7.15], [-2.37, 7.22, 9.45], [-4.74, 7.17, 9.33], [-2.46, 4.82, 9.34], [-4.8, 4.8, 11.99], [-2.4, 7.2, 11.99], [-2.4, 7.2, 14.39], [-4.8, 7.2, 14.39], [-2.4, 4.8, 14.39], [-4.8, 4.8, 16.79], [-2.4, 7.2, 16.79], [-2.4, 7.2, 19.19], [-4.8, 7.2, 19.19], [-2.4, 4.8, 19.19], [-4.64, 4.53, 21.33], [-1.98, 7.19, 21.49], [-3.32, 8.43, 24.2], [-4.86, 7.17, 22.61], [-3.02, 5.23, 23.96], [-9.58, 4.8, 7.31], [2.38, 2.4, 7.15], [-7.17, 7.22, 9.45], [0.06, 2.37, 9.33], [-7.26, 4.82, 9.34], [0.0, 0.0, 11.99], [2.4, 2.4, 11.99], [2.4, 2.4, 14.39], [-0.0, 2.4, 14.39], [-7.2, 4.8, 14.39], [0.0, 0.0, 16.79], [2.4, 2.4, 16.79], [2.4, 2.4, 19.19], [-0.0, 2.4, 19.19], [-7.2, 4.8, 19.19], [-0.2, 0.17, 21.27], [2.03, 2.35, 21.79], [-6.65, 6.42, 23.73], [0.72, 4.0, 25.2], [0.17, 1.82, 23.9], [0.02, 4.8, 7.31], [-2.43, 2.4, 7.15], [-2.37, 2.42, 9.45], [0.06, 7.17, 9.33], [2.35, 4.82, 9.34], [-0.0, 4.8, 11.99], [-2.4, 2.4, 11.99], [-2.4, 2.4, 14.39], [-0.0, 7.2, 14.39], [2.4, 4.8, 14.39], [-0.0, 4.8, 16.79], [-2.4, 2.4, 16.79], [-2.4, 2.4, 19.19], [-0.0, 7.2, 19.19], [2.4, 4.8, 19.19], [-0.18, 4.86, 21.81], [-2.32, 2.52, 21.64], [-2.55, 2.46, 24.32], [-5.29, 2.85, 24.05], [2.9, 4.41, 23.83], [-0.16, 4.9, 37.65], [-5.56, 3.1, 37.0], [1.05, 6.1, 35.11], [-4.35, 4.3, 34.38], [-0.15, 4.9, 32.43], [-5.55, 3.1, 31.59], [1.02, 6.1, 29.7], [-4.35, 4.35, 28.82], [-0.22, 4.87, 26.93], [-5.47, 3.0, 26.04], [-6.16, 6.1, 37.65], [2.84, 4.3, 37.0], [-4.96, 7.3, 35.11], [-0.75, 0.7, 34.38], [-6.15, 6.1, 32.43], [2.85, 4.3, 31.59], [-5.0, 7.27, 29.69], [-0.73, 0.65, 28.86], [-6.25, 6.06, 26.92], [2.87, 4.25, 25.83], [-2.56, 2.5, 37.65], [-3.16, 5.5, 37.0], [-1.35, 3.7, 35.11], [-1.95, 6.7, 34.38], [-2.55, 2.5, 32.43], [-3.15, 5.5, 31.59], [-1.35, 3.68, 29.72], [-1.95, 6.67, 28.86], [-2.51, 2.42, 27.19], [-3.16, 5.46, 25.92], [-3.76, 8.5, 37.65], [0.44, 1.9, 37.0], [-7.36, 4.9, 35.11], [1.65, 3.1, 34.38], [-3.75, 8.5, 32.43], [0.45, 1.9, 31.59], [-7.35, 4.89, 29.68], [1.64, 3.12, 28.78], [-3.78, 8.43, 27.07], [0.39, 1.85, 25.9]], "relaxed_positions_A": [[-4.78, 4.8, 7.31], [-2.43, 7.2, 7.15], [-2.37, 7.22, 9.45], [-4.74, 7.17, 9.33], [-2.46, 4.82, 9.34], [-4.8, 4.8, 11.99], [-2.4, 7.2, 11.99], [-2.4, 7.2, 14.39], [-4.8, 7.2, 14.39], [-2.4, 4.8, 14.39], [-4.8, 4.8, 16.79], [-2.4, 7.2, 16.79], [-2.4, 7.2, 19.19], [-4.8, 7.2, 19.19], [-2.4, 4.8, 19.19], [-4.61, 4.56, 21.3], [-2.03, 7.2, 21.53], [-3.32, 8.29, 24.04], [-4.9, 7.16, 22.6], [-3.02, 5.23, 23.97], [-9.58, 4.8, 7.31], [2.38, 2.4, 7.15], [-7.17, 7.22, 9.45], [0.06, 2.37, 9.33], [-7.26, 4.82, 9.34], [0.0, 0.0, 11.99], [2.4, 2.4, 11.99], [2.4, 2.4, 14.39], [0.0, 2.4, 14.39], [-7.2, 4.8, 14.39], [0.0, 0.0, 16.79], [2.4, 2.4, 16.79], [2.4, 2.4, 19.19], [0.0, 2.4, 19.19], [-7.2, 4.8, 19.19], [-0.21, 0.17, 21.24], [1.99, 2.43, 21.79], [-6.7, 6.34, 23.69], [0.73, 3.97, 25.12], [0.2, 1.71, 23.92], [0.02, 4.8, 7.31], [-2.43, 2.4, 7.15], [-2.37, 2.42, 9.45], [0.06, 7.17, 9.33], [2.35, 4.82, 9.34], [0.0, 4.8, 11.99], [-2.4, 2.4, 11.99], [-2.4, 2.4, 14.39], [0.0, 7.2, 14.39], [2.4, 4.8, 14.39], [0.0, 4.8, 16.79], [-2.4, 2.4, 16.79], [-2.4, 2.4, 19.19], [0.0, 7.2, 19.19], [2.4, 4.8, 19.19], [-0.15, 4.86, 21.71], [-2.28, 2.54, 21.58], [-2.54, 2.43, 24.22], [-5.29, 3.04, 24.04], [2.97, 4.51, 23.85], [-0.17, 4.87, 37.63], [-5.57, 3.07, 36.97], [1.04, 6.07, 35.08], [-4.36, 4.27, 34.35], [-0.16, 4.87, 32.41], [-5.56, 3.07, 31.57], [1.01, 6.08, 29.67], [-4.37, 4.33, 28.82], [-0.15, 4.84, 26.87], [-5.45, 3.06, 26.03], [-6.17, 6.07, 37.63], [2.83, 4.27, 36.97], [-4.97, 7.27, 35.08], [-0.76, 0.67, 34.35], [-6.16, 6.07, 32.41], [2.84, 4.27, 31.57], [-4.98, 7.27, 29.65], [-0.74, 0.62, 28.79], [-6.21, 6.09, 26.87], [2.9, 4.24, 25.84], [-2.57, 2.47, 37.63], [-3.17, 5.47, 36.97], [-1.36, 3.67, 35.08], [-1.96, 6.67, 34.35], [-2.56, 2.47, 32.41], [-3.16, 5.47, 31.57], [-1.35, 3.67, 29.67], [-1.95, 6.65, 28.82], [-2.55, 2.44, 27.12], [-3.16, 5.41, 25.95], [-3.77, 8.47, 37.63], [0.43, 1.87, 36.97], [-7.37, 4.87, 35.08], [1.64, 3.07, 34.35], [-3.76, 8.47, 32.41], [0.44, 1.87, 31.57], [-7.36, 4.88, 29.64], [1.64, 3.08, 28.77], [-3.71, 8.41, 26.98], [0.41, 1.83, 25.93]], "largest_force_eV_per_A": 0.064}, "notes_on_the_results": {"warnings": ["Alone, the slab of CsPbF₃ carries a field, by which its bare levels were moved 0.13 eV.", "The joined cell has rearranged, moving an atom of F in CsPbF₃ by 2.8 Å, and another search could end elsewhere.", "The crystals have begun to react or mix, and the values include that. These atoms have lost at least half of their shortest bonds to their own crystal, and are bonded to the other: 1 F of CsPbF₃ (from Pb to Zr).", "The comparison with measurements had no search of the whole zone, and took every spin–orbit shift from r²SCAN, so it doesn't test how the edges of CsPbF₃ are found here."], "why_null": "Values of other_endings that aren't known to be sound are left out."}, "run_times": ["structure search with the learned potential PET-MAD and D3 (100 atoms): 167 s on 16 vCPUs (AMD EPYC).", "r²SCAN+rVV10 potentials and edges of a bulk crystal in our DFT code (5 atoms): 5 s on 16 vCPUs (AMD EPYC).", "HSE06 band edges of a bulk crystal in our DFT code (5 atoms): 5 s on 16 vCPUs (AMD EPYC).", "r²SCAN+rVV10 relaxation of a slab in our DFT code, 5 runs (40 to 100 atoms): 76 to 717 s each on 16 vCPUs (Intel Xeon).", "r²SCAN+rVV10 single point of a slab in our DFT code, 5 runs (40 to 100 atoms): 56 to 550 s each on 16 vCPUs (AMD EPYC, Intel Xeon).", "HSE06 band edges of CsPbF₃, at listed points and over the zone, in our DFT code (5 atoms): 9 s on 16 vCPUs (AMD EPYC).", "HSE06 band edges of CsPbF₃ over the zone, without and with spin–orbit coupling, each started from r²SCAN, in our DFT code (5 atoms): 24 s on 16 vCPUs (Intel Xeon)."]}